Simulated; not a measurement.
{"material": "F-43m GaP(110) on I-42d ZnGeP₂(110)", "family": "junctions of semiconductors and insulators", "design": {"substrate": "ZnGeP2", "film": "GaP", "fit": 1}, "method": "One abrupt interface between two stoichiometric slabs in vacuum, at 0 K, with the film strained to the substrate. Indices are on the axes of each space group's standard setting. Each crystal was relaxed beforehand in r²SCAN+rVV10 in VASP. The learned potential PET-MAD ranked its faces and endings, and with D3 chose the arrangement, and but for magnetic metals and some other magnets set the film's thinning and inner displacements and each slab's far face, which DFT holds as they are. r²SCAN+rVV10 in our DFT code (PAW, 480 eV, dipole correction) relaxed up to 6 Å on each side of the interface, and the same atoms of each slab alone, for up to three pairs of endings. The values are those of the pair with the highest work of separation less the cost of its two cuts, which is the potential's less what the bare slabs gain in DFT. Band edges are those of the unstrained bulk crystals in HSE06, plus any spin–orbit shift from r²SCAN in VASP, lined up by the atoms' potentials in each slab's middle, and followed to the interface along any field there.", "check_against_measurements": {"summary": "The valence offsets were compared with published measurements on 103 pairs, whatever face was measured, and the conduction offsets on 40, many of them derived from measured gaps. They were 0.91 and 0.93 eV off (root mean square). Half of the valence offsets were within 0.38 eV, but 19 missed by over 1 eV, and the worst by 3.9 eV. Sorted afterwards, those with a face that is said to be made neutral by a partly filled plane, or with a warning of a field, did no better than predicting no change, and those with a gap of over 6 eV were about 1.2 eV off. The work and the dipole are unchecked. About a fifth of the library was added after this comparison: most of its magnets, ordered alloys and semimetals, every crystal of over 24 atoms, and those with Pr, Nd or a noble gas.", "properties": {"valence offset": {"bar": "missed, with a mean error in a change of 0.92 eV, against a bar of 0.35 and 1.76 for predicting no change", "least_change_taken_as_resolved": "0.95 eV"}, "conduction offset": {"bar": "missed, with a mean error in a change of 0.70 eV, against a bar of 0.35 and 1.42 for predicting no change", "least_change_taken_as_resolved": "0.95 eV"}}}, "known_limit": "Our DFT code often warns that a k-mesh, which is shifted off Γ, lacks the crystal's symmetry. For 107 bulk crystals with that warning, the HSE06 gaps were within 0.1 eV of VASP's. Its effect on the slabs is untested.", "warnings": ["Nothing tests how far the two crystals would react in time, or whether this interface could be grown. Other faces, endings or oxygen contents can give very different values."], "substrate": {"formula": "ZnGeP2", "space_group": "I-42d", "lattice_lengths_A": [5.432, 5.432, 10.681], "face": "(110)", "cells_in_the_ending": 1, "outer_planes_before_relaxing": "ZnGeP₂, ZnGeP₂ at 1.9 Å", "on_the_relaxed_bare_face": "each element's outermost atom lies at a depth of 0.0 Å for P, 0.7 Å for Zn and 0.8 Å for Ge", "hse06_gap_eV": 1.87, "r2scan_rvv10_gap_without_spin_orbit_coupling_eV": 1.39, "spin_orbit_coupling_included": true, "bare_ionisation_energy_eV": 5.7, "bare_electron_affinity_eV": 3.83}, "film": {"formula": "GaP", "space_group": "F-43m", "lattice_lengths_A": [5.434, 5.434, 5.434], "face": "(110)", "cells_in_the_ending": 1, "outer_planes_before_relaxing": "GaP, GaP at 1.9 Å", "on_the_relaxed_bare_face": "each element's outermost atom lies at a depth of 0.0 Å for P and 0.6 Å for Ga", "note": "The lattice lengths are the unstrained crystal's, and the bare levels the strained film's.", "hse06_gap_eV": 2.21, "r2scan_rvv10_gap_without_spin_orbit_coupling_eV": 1.79, "spin_orbit_coupling_included": true, "bare_ionisation_energy_eV": 5.72, "bare_electron_affinity_eV": 3.5}, "fit": "2 cells of GaP(110) on 1 of ZnGeP₂(110), with [1-12] along [1-11], in 41.0 Å² and 88 atoms; the film is strained by +0.0% and −1.7% in the plane and +0.8% along its normal", "values": {"valence_offset_eV": -0.09, "conduction_offset_eV": 0.25, "work_of_separation_J_per_m2": 2.06, "shortest_distance_across_A": 2.32, "interface_dipole_eV": -0.07, "alignment": "between types I and II, as the two valence edges are nearly level"}, "standard_errors": {}, "definitions": {"valence_offset_eV": "The film's valence edge less the substrate's.", "conduction_offset_eV": "The film's conduction edge less the substrate's.", "work_of_separation_J_per_m2": "The energy to part the interface into two relaxed slabs, with the film still strained.", "shortest_distance_across_A": "The shortest distance between an atom of the substrate and one of the film.", "interface_dipole_eV": "How far joining raises the film's levels against the substrate's, from where a common vacuum level puts them."}, "search": ["the learned potential PET-MAD, with D3's dispersion, relaxed 32 placings, and has a work of separation of 2.04 J/m² for this one", "ZnGeP₂ ends, before relaxing and in one cell of its face, in ZnGeP₂, ZnGeP₂ at 1.9 Å", "GaP ends, before relaxing and in one cell of its face, in GaP, GaP at 1.9 Å"], "other_endings": [], "bonding": "shortest distance across 2.32 Å (P–Zn, the film's atom first); contacts within 1.17 times their covalent radii and 0.7 Å of both atoms' shortest: P–Zn 2.4 per nm² at 2.32 Å, Ga–P 4.9 per nm² at 2.32–2.38 Å, P–Ge 2.4 per nm² at 2.35 Å", "structure": {"cell_A": [[6.579, 0.0, 0.0], [-2.093, 6.237, 0.0], [0.0, 0.0, 56.0]], "symbols": "P Zn Ge P P Zn Ge P P Zn Ge P P Zn Ge P P Zn Ge P P Zn Ge P P Zn Ge P P Zn Ge P P Zn Ge P P Zn Ge P P Zn Ge P P Zn Ge P Ga P Ga P Ga P Ga P Ga P Ga P Ga P Ga P Ga P Ga P Ga P Ga P Ga P Ga P Ga P Ga P Ga P Ga P Ga P Ga P", "substrate_atoms": 48, "positions_from_the_learned_potential_A": [[3.18, 2.4, 7.51], [5.2, 3.27, 8.21], [3.02, 0.32, 8.23], [-1.11, 5.59, 7.75], [2.27, 5.44, 9.74], [2.29, 3.08, 9.64], [6.55, 0.01, 9.74], [0.05, 2.34, 9.8], [-1.04, 5.46, 11.67], [1.18, 6.23, 11.7], [-1.04, 3.13, 11.69], [3.33, 2.36, 11.68], [0.05, 2.35, 13.59], [0.0, 0.0, 13.6], [2.24, 3.12, 13.6], [2.27, 5.44, 13.62], [3.32, 2.33, 15.51], [-1.05, 3.12, 15.53], [3.29, 0.0, 15.53], [-1.0, 5.47, 15.54], [2.29, 5.47, 17.43], [2.24, 3.12, 17.45], [0.0, 0.0, 17.45], [0.03, 2.33, 17.46], [-1.02, 5.44, 19.35], [3.29, 0.0, 19.37], [-1.05, 3.12, 19.37], [3.34, 2.35, 19.38], [0.05, 2.35, 21.27], [0.0, 0.0, 21.29], [2.24, 3.12, 21.29], [2.27, 5.44, 21.3], [3.32, 2.33, 23.19], [5.53, 3.12, 23.21], [3.29, 0.0, 23.21], [-1.0, 5.47, 23.22], [2.29, 5.47, 25.1], [2.24, 3.12, 25.13], [4.48, 6.23, 25.12], [0.03, 2.32, 25.15], [-1.01, 5.45, 27.02], [1.2, 6.22, 27.04], [5.52, 3.13, 27.05], [3.33, 2.34, 27.07], [0.06, 2.33, 28.95], [4.46, 6.19, 28.96], [2.26, 3.18, 28.97], [2.26, 5.46, 28.96], [1.93, 3.34, 47.88], [2.13, 5.55, 48.49], [1.19, 6.23, 46.42], [3.31, 2.34, 46.32], [2.22, 3.13, 44.38], [2.25, 5.47, 44.42], [1.19, 6.23, 42.47], [3.31, 2.34, 42.47], [2.23, 3.11, 40.54], [2.27, 5.46, 40.54], [1.19, 6.23, 38.6], [3.31, 2.34, 38.6], [2.23, 3.11, 36.67], [2.27, 5.46, 36.67], [1.19, 6.23, 34.74], [3.31, 2.34, 34.73], [2.22, 3.13, 32.81], [2.28, 5.47, 32.82], [1.17, 6.18, 30.89], [3.33, 2.32, 30.87], [6.26, 0.22, 47.88], [-0.11, 2.44, 48.49], [5.53, 3.12, 46.42], [-1.02, 5.46, 46.32], [6.56, 0.01, 44.38], [0.0, 2.35, 44.42], [5.52, 3.11, 42.47], [-1.02, 5.46, 42.47], [4.48, 6.23, 40.54], [0.02, 2.34, 40.54], [5.52, 3.11, 38.6], [-1.02, 5.46, 38.6], [4.48, 6.23, 36.67], [0.02, 2.34, 36.67], [5.52, 3.12, 34.73], [-1.02, 5.46, 34.75], [-2.09, 6.22, 32.81], [0.02, 2.33, 32.8], [-1.04, 3.18, 30.89], [-1.03, 5.49, 30.88]], "relaxed_positions_A": [[3.18, 2.4, 7.51], [5.2, 3.27, 8.21], [3.02, 0.32, 8.23], [-1.11, 5.59, 7.75], [2.27, 5.44, 9.74], [2.29, 3.08, 9.64], [6.55, 0.01, 9.74], [0.05, 2.34, 9.8], [-1.04, 5.46, 11.67], [1.18, 6.23, 11.7], [-1.04, 3.13, 11.69], [3.33, 2.36, 11.68], [0.05, 2.35, 13.59], [0.0, 0.0, 13.6], [2.24, 3.12, 13.6], [2.27, 5.44, 13.62], [3.32, 2.33, 15.51], [-1.05, 3.12, 15.53], [3.29, 0.0, 15.53], [-1.0, 5.47, 15.54], [2.29, 5.47, 17.43], [2.24, 3.12, 17.45], [0.0, 0.0, 17.45], [0.03, 2.33, 17.46], [-1.02, 5.44, 19.35], [3.29, 0.0, 19.37], [-1.05, 3.12, 19.37], [3.34, 2.35, 19.38], [0.05, 2.35, 21.27], [0.0, 0.0, 21.29], [2.24, 3.12, 21.29], [2.27, 5.44, 21.3], [3.32, 2.33, 23.19], [5.53, 3.12, 23.21], [3.29, 0.0, 23.21], [-1.0, 5.47, 23.22], [2.29, 5.47, 25.1], [2.24, 3.12, 25.13], [4.48, 6.23, 25.12], [0.03, 2.32, 25.15], [-1.01, 5.45, 27.02], [1.2, 6.22, 27.04], [5.52, 3.13, 27.05], [3.33, 2.34, 27.07], [0.06, 2.33, 28.95], [4.47, 6.19, 28.95], [2.26, 3.18, 28.97], [2.26, 5.47, 28.96], [1.93, 3.34, 47.91], [2.13, 5.56, 48.52], [1.19, 6.24, 46.44], [3.32, 2.34, 46.35], [2.22, 3.13, 44.41], [2.25, 5.47, 44.45], [1.19, 6.23, 42.5], [3.32, 2.34, 42.5], [2.24, 3.12, 40.56], [2.27, 5.46, 40.57], [1.19, 6.23, 38.63], [3.32, 2.34, 38.63], [2.24, 3.12, 36.69], [2.27, 5.46, 36.69], [1.19, 6.23, 34.76], [3.31, 2.34, 34.75], [2.22, 3.13, 32.82], [2.28, 5.47, 32.84], [1.17, 6.18, 30.89], [3.32, 2.32, 30.88], [6.26, 0.22, 47.91], [-0.11, 2.44, 48.52], [5.53, 3.12, 46.44], [-1.02, 5.46, 46.35], [6.56, 0.01, 44.41], [0.01, 2.35, 44.45], [5.52, 3.12, 42.5], [-1.02, 5.46, 42.5], [4.48, 6.23, 40.56], [0.03, 2.34, 40.57], [5.52, 3.12, 38.63], [-1.02, 5.46, 38.63], [4.48, 6.23, 36.69], [0.03, 2.34, 36.69], [5.53, 3.12, 34.75], [-1.02, 5.46, 34.77], [-2.08, 6.22, 32.83], [0.02, 2.33, 32.81], [-1.04, 3.17, 30.88], [-1.04, 5.49, 30.89]], "largest_force_eV_per_A": 0.018}, "run_times": ["structure search with the learned potential PET-MAD and D3 (88 atoms): 128 s on 16 vCPUs (Intel Xeon).", "r²SCAN+rVV10 potentials and edges of a bulk crystal in our DFT code, 2 runs (2 to 8 atoms): 3 to 5 s each on 16 vCPUs (AMD EPYC).", "HSE06 band edges of a bulk crystal in our DFT code, 2 runs (2 to 8 atoms): 8 to 21 s each on 16 vCPUs (AMD EPYC, Intel Xeon).", "r²SCAN+rVV10 relaxation of a slab in our DFT code, 3 runs (40 to 88 atoms): 55 to 229 s each on 16 vCPUs (Intel Xeon).", "r²SCAN+rVV10 single point of a slab in our DFT code, 3 runs (40 to 88 atoms): 27 to 129 s each on 16 vCPUs (AMD EPYC, Intel Xeon)."]}